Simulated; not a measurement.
{"film": "amorphous In–Ga–Sn–Zn oxide (In:Ga:Sn:Zn = 2:1:1:2)", "defect": "an oxygen vacancy", "series": "Oxygen vacancies in amorphous In–Ga–Sn–Zn oxide (In:Ga:Sn:Zn = 2:1:1:2), from site to site", "method": "Plane-wave PAW DFT in our DFT code, at the one k-point (¼, ¼, ¼) and at the film's own fixed lattice. r²SCAN found the structures, with the middle of a smooth cutoff at 330 eV in the searches and then at 540 eV. HSE06, DD-PBE0 and HISS are single points at those structures, at 510 eV. DD-PBE0 has 1/ε∞ = 0.259 of exact exchange, by the film's calculated ε∞, and HISS is a double range-separated hybrid. An even number of electrons was relaxed without spin, and then tested for a lower magnetic state in r²SCAN, but in the hybrids only at saddles with a narrow gap. \"HSE06, relaxed\" is no single point, but has each structure converged again in HSE06. At each charge DFT relaxed starting structures about the site, and for a full shell that stayed there a learned potential proposed more. The lowest form at the site was taken, which needn't be the lowest in the cell. Where hops were searched, it then settled, step by step, into any lower minimum that it reaches with its electrons kept, either over less than 0.2 eV or, if that minimum is no hop away, by a way no higher than its lowest hop. Values are for the settled form unless they say otherwise. A vacancy lies at that O site of the perfect film which is left over when all O are matched to those by the least movement, so it can move while trapped electrons stay on some of the same metals. An ionised one often settles at another site, and its main level then includes that move. Annealing, which wasn't done, would let an ionised one find lower sites and the glass close up further about it, and so raise its levels. Where no other start held two electrons, some moved metals or an O by 1 to 3 Å to make room for them, and how fast such a form arises is unknown. A hop moves an O or H by over 1.5 Å to another site, or changes what an H is bonded to. It keeps any trapped electrons at every minimum and saddle on its way, and in r²SCAN has a barrier back of at least 0.15 eV. Its barrier is r²SCAN's highest saddle over the start, with no zero-point energy or correction for images. Where it has several, those within 0.1 eV of that one were tested too, and some lower ones, as where its prefactor is large. Its rate adds the waiting time over any of them that lengthens the wait by a quarter or more in some method. An untested one may still be the slowest. A rate is along that one way, and counts no time in any minimum but the start. A hop's end may fall further. A single hop may be undone, so these aren't the activation energies of diffusion. Climbing-image nudged elastic bands (NEBs) ran towards the likeliest neighbouring minima. A saddle was sought at each hump, and any that converged was relaxed down both sides, until saddles, or NEBs with no hump, joined the two ends, or a few rounds had run. The lowest hops found are given, with each sort of end in turn. Rates are from harmonic transition-state theory with quantum modes and no thermal expansion, times Skodje and Truhlar's tunnelling factor for a parabolic barrier. A prefactor is one saddle's rate divided by exp(−barrier/kT), so it includes the zero-point energy, which the barrier leaves out. Every method's rate has r²SCAN's prefactor, in which any other mode within 15 cm⁻¹ of zero counts as 15. The modes are the whole cell's, at the lower cutoff. Structures and charges are r²SCAN's. A metal counts as bonded to O and to H within 2.65 and 2.45 Å for In, 2.35 and 2.2 Å for Ga, 2.6 and 2.35 Å for Sn and 2.5 and 2.25 Å for Zn. A bond to O is broken or made if it passes that by 0.15 Å on both sides. Coordinates are in Å from the O, the vacant site, the H or the middle of two H.", "film's_making": "The film is modelled by 6 cubic and periodic cells of 145 atoms, with no surface and no hydrogen of their own. They're fully oxidised (In at +3, Ga at +3, Sn at +4, Zn at +2), so no cation dopes them, and they have no carriers. A learned potential cooled each from a melt, at 30 K/ps from 1,900 to 700 K, at no pressure. Its cations began mixed at random, and cells so small can't show whether they would separate. 1 more of this film's cells was dropped for beginning to crystallise. r²SCAN relaxed the cells to zero pressure, though a cube keeps a shear stress, mostly of 1 to 2 GPa, and aged them: it put a vacancy (neutral, and +2) or a proton at each O, or a hydride beside each metal atom, relaxed, undid that and relaxed again, and kept forms that were over 0.04 eV lower with no O–O or metal–metal bond. A wider search can still find lower ones. A sputtered or ALD film isn't made so, and its structure may differ.", "known_errors": "A random sample of defects was repeated, across some tens of amorphous oxides of In or Sn with various other cations. At the same structures, 55 r²SCAN barriers differed in VASP by 0.04 eV (root mean square; 5% of their mean). Against the RPA at the same structures, 227 barriers differed by 14% of their mean in r²SCAN, 8% in HSE06, 7% in DD-PBE0 and 18% in HISS (root mean squares). On average r²SCAN's were 7% lower, and HISS's 7% higher. The following tests are of the same methods in amorphous In–Ga–Zn oxides, and not in this film. At 34 sites r²SCAN's search was repeated with twice the effort and another seed. Of their 50 lowest barriers, 37 stayed within 0.05 eV. The rest moved by a median of 24%, and three several-fold, mostly as the defect began in another form. At the full cutoff and with opposite finite differences, 12 hops' r²SCAN prefactors moved by 0.08 of a decade (root mean square; 20%), but the harmonic approximation itself wasn't tested. Converged again in cells eight times as large, in r²SCAN at the lower cutoff, 61 barriers moved by 0.10 eV (root mean square; 12% of their mean), and most where the defect rearranges the film widely. Nine more had saddles whose filled level lay over r²SCAN's conduction edge or within 0.3 eV of it, and at least four of those ionised. Even with their electrons kept at the defect, the nine fell by 25% on average (17% in HSE06 at those structures), and two by over 75%. ", "lab_check": "Nothing that this method gives for defects in this film has been checked against measurements. Against six measured amorphous oxides with Sn or Mg, HSE06's gaps were on average 31% too narrow, and HISS's and DD-PBE0's 12 and 15% off (root mean squares). What follows is of the same method in oxides of In, Ga and Zn alone. We found no measured barrier or rate that is known to be this defect's, so these values are unchecked. Models of films' anneals and transistors' drift that were built on like calculations have missed their tests against measurements.", "cell": {"atoms": "In20 Ga10 Sn10 Zn20 O85", "side_Å": 12.19, "film's_density_g/cm³": 6.36}, "site": "cell 3, site 115 (InGaZn2), an O that was chosen at random, apart from its cell's others", "charges": [{"charge": "+2", "start": {"vacant_O_site_in_the_perfect_film": {"its_metals_(and_how_many_O_each_has)": "Ga at 1.84 Å (4 O), Zn at 2.03 Å (4 O), In at 2.19 Å (6 O), Zn at 2.37 Å (5 O)", "Bader_charge_e": -1.3, "electron's_potential_energy_over_the_mean_at_O_eV": -0.09}}, "search": "13 relaxations at neighbouring places, 37 NEBs and 35 saddles", "hops": [{"hop": "the vacancy moves", "saddles_on_the_way": 3, "at_the_highest": "a rearrangement on the way", "film's_change": {"furthest_move": "O by 1.88 Å", "move_over_0.5_Å": "7 O, 2 Ga and 1 Zn", "bonds_broken": "1 In–O, 2 Ga–O and 3 Zn–O", "bonds_made": "1 In–O, 2 Ga–O, 1 Sn–O and 2 Zn–O"}, "saddle": {"its_unstable_mode_moves_most": "Ga", "moving_O's_metals": "Ga at 1.85 Å (4 O), Ga at 2.09 Å (5 O), In at 2.28 Å (5 O)", "atoms_within_3.5_Å_of_the_moving_O_xyz": "O 0.00 0.00 0.00; Ga -0.17 1.56 -0.98; Ga -1.41 -0.75 -1.34; In 0.62 0.45 2.15; O -0.81 0.59 -2.48; O -1.66 -2.21 -0.09; O 0.87 2.40 1.29; O 2.23 -0.88 1.61; Ga 2.85 -0.58 -0.07; O -3.03 0.13 -0.78; O -1.46 2.77 -0.45; O 1.28 2.43 -1.58; Zn -3.07 -1.16 0.94; O -1.03 -0.04 3.34", "imaginary_wavenumber_cm⁻¹": 96}, "end": {"metals_about_the_emptied_site": "GaSnZn"}, "end_over_the_start_eV": {"r²SCAN": 0.33, "HSE06": 0.32, "DD-PBE0": 0.32, "HISS": 0.26}, "barrier_eV": {"r²SCAN": 0.78, "HSE06": 0.82, "DD-PBE0": 0.82, "HISS": 0.86, "HSE06, relaxed": 0.82}, "barrier's_range_across_methods": {"eV": 0.08, "percent_of_their_mean": 10}, "zero-point_change_eV": -0.01, "rates": {"100 °C": {"prefactor_THz": 9.5, "log10_of_the_rate_per_second": {"r²SCAN": 2.5, "HSE06": 1.9, "DD-PBE0": 1.9, "HISS": 1.4, "HSE06, relaxed": 2.0}, "range_in_decades": 1.1}, "250 °C": {"prefactor_THz": 9.4, "log10_of_the_rate_per_second": {"r²SCAN": 5.5, "HSE06": 5.1, "DD-PBE0": 5.1, "HISS": 4.7, "HSE06, relaxed": 5.1}, "range_in_decades": 0.8}, "400 °C": {"prefactor_THz": 9.3, "log10_of_the_rate_per_second": {"r²SCAN": 7.2, "HSE06": 6.8, "DD-PBE0": 6.8, "HISS": 6.6, "HSE06, relaxed": 6.9}, "range_in_decades": 0.6}}, "notes": ["At the end, relaxing in HSE06 led to another structure, with a move of 1.3 Å, so that has no value."]}, {"hop": "the vacancy moves", "saddles_on_the_way": 2, "at_the_highest": "a rearrangement on the way", "film's_change": {"furthest_move": "O by 2.66 Å", "move_over_0.5_Å": "6 O and 1 Ga", "bonds_broken": "4 In–O, 2 Ga–O and 1 Sn–O", "bonds_made": "1 In–O, 1 Ga–O and 5 Zn–O"}, "saddle": {"its_unstable_mode_moves_most": "O", "moving_O's_metals": "Ga at 1.89 Å (4 O), In at 2.26 Å (5 O), Zn at 2.36 Å (4 O)", "atoms_within_3.5_Å_of_the_moving_O_xyz": "O 0.00 0.00 0.00; Ga 1.82 0.14 -0.46; In 0.17 1.03 2.00; Ga -0.77 2.02 -0.94; Zn 0.63 -2.01 1.05; O 2.12 0.58 1.34; O -1.10 0.98 -2.40; O -0.08 2.80 0.71; O -2.43 -1.53 -0.79; O 2.37 1.76 -1.05; Ga -2.40 -0.18 -2.16; O -0.35 -1.89 2.71; O 2.71 -0.97 -1.78; Zn -1.07 -3.03 -1.10; O 2.55 -2.08 1.01; O -1.68 0.69 2.99", "imaginary_wavenumber_cm⁻¹": 177}, "end": {"metals_about_the_emptied_site": "InGaZn"}, "end_over_the_start_eV": {"r²SCAN": -0.23, "HSE06": -0.27, "DD-PBE0": -0.26, "HISS": -0.21, "HSE06, relaxed": -0.28}, "barrier_eV": {"r²SCAN": 1.05, "HSE06": 1.15, "DD-PBE0": 1.17, "HISS": 1.33, "HSE06, relaxed": 1.15}, "barrier's_range_across_methods": {"eV": 0.28, "percent_of_their_mean": 24}, "zero-point_change_eV": -0.06, "rates": {"100 °C": {"prefactor_THz": 230.0, "log10_of_the_rate_per_second": {"r²SCAN": 0.2, "HSE06": -1.2, "DD-PBE0": -1.4, "HISS": -3.6, "HSE06, relaxed": -1.2}, "range_in_decades": 3.7}, "250 °C": {"prefactor_THz": 190.0, "log10_of_the_rate_per_second": {"r²SCAN": 4.2, "HSE06": 3.2, "DD-PBE0": 3.1, "HISS": 1.5, "HSE06, relaxed": 3.2}, "range_in_decades": 2.7}, "400 °C": {"prefactor_THz": 180.0, "log10_of_the_rate_per_second": {"r²SCAN": 6.4, "HSE06": 5.6, "DD-PBE0": 5.5, "HISS": 4.3, "HSE06, relaxed": 5.6}, "range_in_decades": 2.1}}}, {"hop": "the vacancy moves", "saddles_on_the_way": 2, "film's_change": {"furthest_move": "O by 2.39 Å", "move_over_0.5_Å": "6 O and 1 Zn", "bonds_broken": "4 In–O, 1 Sn–O and 2 Zn–O", "bonds_made": "4 In–O and 2 Zn–O"}, "saddle": {"its_unstable_mode_moves_most": "O", "moving_O's_metals": "Ga at 1.81 Å (5 O), In at 2.02 Å (5 O)", "atoms_within_3.5_Å_of_the_moving_O_xyz": "O 0.00 0.00 0.00; Ga 0.41 1.23 1.27; In -0.94 -1.19 -1.34; O 1.81 1.86 -0.31; O -1.16 0.89 2.29; In 0.63 1.85 -2.05; O 2.70 -1.23 0.10; O 2.04 0.63 2.07; O 0.80 -1.66 -2.36; O -2.81 -0.41 -1.05; In 1.75 -1.59 1.96; O -0.79 0.54 -3.08; Ga -2.21 -0.58 2.50; Sn 3.37 0.70 0.39; In -2.96 1.67 -0.79", "imaginary_wavenumber_cm⁻¹": 174}, "end": {"metals_about_the_emptied_site": "In3Ga"}, "end_over_the_start_eV": {"r²SCAN": 0.1, "HSE06": 0.17, "DD-PBE0": 0.18, "HISS": 0.28, "HSE06, relaxed": 0.16}, "barrier_eV": {"r²SCAN": 1.23, "HSE06": 1.16, "DD-PBE0": 1.16, "HISS": 1.08, "HSE06, relaxed": 1.16}, "barrier's_range_across_methods": {"eV": 0.15, "percent_of_their_mean": 13}, "zero-point_change_eV": 0.02, "rates": {"100 °C": {"prefactor_THz": 4.8, "log10_of_the_rate_per_second": {"r²SCAN": -3.9, "HSE06": -3.0, "DD-PBE0": -3.0, "HISS": -1.9, "HSE06, relaxed": -3.0}, "range_in_decades": 2.0}, "250 °C": {"prefactor_THz": 5.7, "log10_of_the_rate_per_second": {"r²SCAN": 0.9, "HSE06": 1.5, "DD-PBE0": 1.6, "HISS": 2.3, "HSE06, relaxed": 1.5}, "range_in_decades": 1.4}, "400 °C": {"prefactor_THz": 6.1, "log10_of_the_rate_per_second": {"r²SCAN": 3.6, "HSE06": 4.1, "DD-PBE0": 4.1, "HISS": 4.7, "HSE06, relaxed": 4.1}, "range_in_decades": 1.1}}}]}, {"charge": "0", "start": {"vacant_O_site_in_the_perfect_film": {"its_metals_(and_how_many_O_each_has)": "Ga at 1.84 Å (4 O), Zn at 2.03 Å (4 O), In at 2.19 Å (6 O), Zn at 2.37 Å (5 O)", "Bader_charge_e": -1.3, "electron's_potential_energy_over_the_mean_at_O_eV": -0.09}, "trapped_electrons": {"of_the_highest_filled_level": "Ga with 3 O has 23% (and gains 0.77 e), Zn with 3 O has 15% (and gains 0.35 e)", "closest_of_those_metals": "Ga–Zn at 2.49 Å, against 2.89 in the perfect film"}}, "search": "14 relaxations at neighbouring places, 21 NEBs and 22 saddles", "ionising": "It can give electrons to the conduction band. In r²SCAN the lowest such way found has its top 0.38 eV over the start. That is only an upper bound, and has no rate, since the band lies well over its true edge at this k-point. That way is lower than any hop that was found at this charge, so in r²SCAN it would probably ionise first.", "hops": [{"hop": "the vacancy moves", "saddles_on_the_way": 1, "film's_change": {"furthest_move": "O by 1.92 Å", "move_over_0.5_Å": "6 O, 2 Zn, 2 Ga and 1 Sn", "bonds_broken": "1 In–O, 1 Ga–O, 1 Sn–O and 3 Zn–O", "bonds_made": "1 In–O, 1 Ga–O, 3 Sn–O and 3 Zn–O"}, "saddle": {"its_unstable_mode_moves_most": "O", "moving_O's_metals": "Ga at 1.81 Å (4 O), Zn at 1.91 Å (4 O), Zn at 2.45 Å (4 O)", "atoms_within_3.5_Å_of_the_moving_O_xyz": "O 0.00 0.00 0.00; Ga -0.66 0.90 -1.43; Zn 0.26 -1.88 -0.16; Zn -1.70 1.25 1.25; O -0.10 2.22 1.41; O -2.37 1.38 -0.58; O -1.57 -0.39 -2.35; Ga 2.76 0.82 0.14; O -1.61 -2.46 -0.27; O 0.84 -2.39 1.68; Zn 2.04 -0.92 2.21; O -0.14 2.59 -1.82; Sn -2.90 -1.07 -1.06; Ga 0.34 3.28 -0.05; O 2.21 2.55 -0.26; O 1.40 -2.91 -1.33", "imaginary_wavenumber_cm⁻¹": 121}, "end": {"trapped_electrons": {"of_the_highest_filled_level": "Ga with 3 O has 19% (and gains 0.58 e), In with 5 O has 16% (and gains 0.46 e)", "closest_of_those_metals": "Ga–In at 3.15 Å, against 3.57 in the perfect film"}, "metals_about_the_emptied_site": "GaSnZn2"}, "end_over_the_start_eV": {"r²SCAN": 0.16, "HSE06": 0.16, "DD-PBE0": 0.17, "HISS": 0.26, "HSE06, relaxed": 0.16}, "barrier_eV": {"r²SCAN": 0.8, "HSE06": 0.84, "DD-PBE0": 0.86, "HISS": 1.01, "HSE06, relaxed": 0.86}, "barrier's_range_across_methods": {"eV": 0.2, "percent_of_their_mean": 23}, "zero-point_change_eV": -0.05, "rates": {"100 °C": {"prefactor_THz": 160.0, "log10_of_the_rate_per_second": {"r²SCAN": 3.4, "HSE06": 2.8, "DD-PBE0": 2.6, "HISS": 0.6, "HSE06, relaxed": 2.6}, "range_in_decades": 2.8}, "250 °C": {"prefactor_THz": 140.0, "log10_of_the_rate_per_second": {"r²SCAN": 6.4, "HSE06": 6.0, "DD-PBE0": 5.9, "HISS": 4.4, "HSE06, relaxed": 5.9}, "range_in_decades": 2.0}, "400 °C": {"prefactor_THz": 130.0, "log10_of_the_rate_per_second": {"r²SCAN": 8.1, "HSE06": 7.8, "DD-PBE0": 7.7, "HISS": 6.6, "HSE06, relaxed": 7.7}, "range_in_decades": 1.5}}}], "notes": ["The search went on past any minimum in which its electrons stayed on the same two metals, or in the same lone pair of a Sn, Sb or Ge, and counted that as its own site."]}], "note_on_the_runs": "A run of rough relaxations has up to four, with the time of all and the steps of the longest.", "run_times": ["rough r²SCAN relaxations of a search, in our DFT code, 8 runs (144 atoms): 152 to 1,364 s each on 4 vCPUs (AMD EPYC, Intel Xeon).", "rough r²SCAN bands, with their saddles and descents, in our DFT code, 58 runs (144 atoms): 111 to 5,967 s each on 4 vCPUs (AMD EPYC, Intel Xeon).", "r²SCAN saddle search and single point, in our DFT code, 5 runs (144 atoms): 227 to 559 s each on 8 vCPUs (AMD EPYC, Intel Xeon).", "single points in HSE06, DD-PBE0, HISS, with the search for lower states, in our DFT code, 8 runs (144 atoms): 38 to 55 s each on one H100.", "HSE06 saddle search and single point, in our DFT code, 4 runs (144 atoms): 26 to 38 s each on one H100.", "r²SCAN relaxation and single point, in our DFT code, 4 runs (144 atoms): 184 to 427 s each on 8 vCPUs (AMD EPYC, Intel Xeon).", "HSE06 relaxation and single point, in our DFT code, 4 runs (144 atoms): 20 to 35 s each on one H100.", "the whole cell's rough r²SCAN force constants, by finite differences, in our DFT code, 7 runs (144 atoms): 126 to 164 s each on one H100.", "single points in r²SCAN, HSE06, DD-PBE0, HISS, with the search for lower states, in our DFT code, 2 runs (144 atoms): 36 to 37 s each on one H100."]}